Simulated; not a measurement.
{"series": "Adsorption of TiBr4 on bare oxides", "what_changes": "the oxide", "about": "These values are gathered from the members' own records, and the series may have further members that aren't given here. A pair of members is compared in the methods that have both. The methods disagree on it if two put it in opposite orders, each by more than any stated margin, and it's otherwise too close to tell if one is within that margin. Signs are counted likewise. A percentage is null where the mean size is within the margin. Agreement between methods doesn't show that they're right.", "quantities": [{"quantity": "adsorption energy, in eV", "methods_and_checks": ["Plane-wave PAW DFT, with one adsorbate in a periodic slab's cell. A learned potential proposed the poses, r²SCAN+rVV10 relaxed the best, and the other functionals took its lowest structure, which they relaxed again on metals and left as it was elsewhere, so another form may be lower in them. Each value is for the lowest structure found in which the adsorbate stays whole, counted from the clean slab and the free adsorbate, and is negative for binding. A member that reacted in every start, or in effect in its lowest structure, is missing. Reactions weren't searched for and no barrier was calculated, so a member with no remark on a lower product may be only metastable too. Members can also differ in their cell, as each one's coverage shows, and unlike surfaces in their slab's thickness and in how fully they're ended."], "members": [{"member": "bare α-Al₂O₃(0001)", "note": "0.7 per nm²; Ti bonded to the surface's O at 1.97 Å, with 2 Br–Ti bonds much stretched; its class is unchecked against measurements; its own record has a doubt", "r²SCAN+rVV10": -3.29, "rev-vdW-DF2": -2.98, "RPBE-D3": -3.03, "HSE06-D3": -3.74, "ωB97M-V": -3.38}, {"member": "bare anatase TiO₂(101)", "note": "0.9 per nm²; Ti bonded to the surface's O at 1.92 Å; its class is unchecked against measurements", "r²SCAN+rVV10": -1.76, "rev-vdW-DF2": -1.28, "RPBE-D3": -0.92, "HSE06-D3": -2.23, "ωB97M-V": -1.77}, {"member": "bare monoclinic ZrO₂(-111)", "note": "0.8 per nm²; Ti bonded to the surface's O at 1.74 Å; its class is unchecked against measurements", "r²SCAN+rVV10": -3.13, "rev-vdW-DF2": -2.62, "RPBE-D3": -2.43, "HSE06-D3": -3.65, "ωB97M-V": -3.44}], "agreement": {"margin": 0.05, "all methods": {"on_each_member's_sign": {"agree": 3, "disagree": 0}, "on_each_pair's_order": {"agree": 2, "disagree": 1}}, "rev-vdW-DF2 against r²SCAN+rVV10": {"on_each_member's_sign": {"agree": 3, "disagree": 0}, "on_each_pair's_order": {"agree": 3, "disagree": 0}, "mean_difference": 0.433, "mean_absolute_difference_as_percent_of_the_mean_size": 15.9, "mean_absolute_difference_in_changes_between_members_as_percent_of_their_mean_size": 13.1}, "RPBE-D3 against r²SCAN+rVV10": {"on_each_member's_sign": {"agree": 3, "disagree": 0}, "on_each_pair's_order": {"agree": 3, "disagree": 0}, "mean_difference": 0.6, "mean_absolute_difference_as_percent_of_the_mean_size": 22.0, "mean_absolute_difference_in_changes_between_members_as_percent_of_their_mean_size": 37.9}, "HSE06-D3 against r²SCAN+rVV10": {"on_each_member's_sign": {"agree": 3, "disagree": 0}, "on_each_pair's_order": {"agree": 3, "disagree": 0}, "mean_difference": -0.48, "mean_absolute_difference_as_percent_of_the_mean_size": 17.6, "mean_absolute_difference_in_changes_between_members_as_percent_of_their_mean_size": 4.6}, "ωB97M-V against r²SCAN+rVV10": {"on_each_member's_sign": {"agree": 3, "disagree": 0}, "on_each_pair's_order": {"agree": 2, "disagree": 1}, "mean_difference": -0.137, "mean_absolute_difference_as_percent_of_the_mean_size": 5.0, "mean_absolute_difference_in_changes_between_members_as_percent_of_their_mean_size": 19.6}}}]}